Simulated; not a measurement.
{"property": "segregation of a dopant, solute or vacancy to a planar fault", "host": "AlP", "host_structure": "zinc-blende", "fault": "intrinsic stacking fault on (1 1 1)", "guest": "Ge on a site of Al, at a charge of +1", "series": ["Guests on sites of Al at the intrinsic stacking fault on (1 1 1) in zinc-blende AlP"], "definition": "A segregation energy is that of the cell with the guest at a site, less that with it at the reference, 12.3 Å from the fault's middle. A negative one means that the fault binds the guest. The cell has a uniform background of opposite charge, and no free carriers. The record is for this charge alone, which needn't be the stable one. The fault is polar: in r²SCAN an electron's potential energy steps by +0.069 eV across it, as the height rises towards the cation face. So a positive guest lies 0.069 eV higher anywhere below the fault, until free carriers screen the step. Its energies are shifted to count from the crystal on the other side, with the repeated cell's own field taken out. Every method takes r²SCAN's step, so they agree more than they otherwise would. ", "method": "r²SCAN in VASP 6.6.1, with plane waves and PAW, in a fixed periodic cell of 192 sites, in which the faults lie 25 Å apart and the guest 13.4 Å from its images. The learned potential PET-MAD, which knows no charge, relaxed 24 starts, with the guest or its neighbours pushed off each site. r²SCAN relaxed every atom, from each ideal site, shaken and without symmetry. It took the PAW files P, Al and Ge_d, and our own optimiser moved the atoms. Any Bader charges are critic2's, on VASP's grid, and any moments are within the PAW spheres. The plane waves had a cutoff of 390 eV, with Gaussian smearing of 0.01 eV, and energies are taken to zero width. The k-mesh was 2×2×1, shifted off Γ. Each final structure was run with and without spin, unless it had closed shells and a gap of over 0.4 eV, and the lower state kept. HSE06 and PBEsol repeated the main sites as single points on r²SCAN's structures, at 390 and 390 eV. The structures were scaled by 1.000 for PBEsol, which brings the pure host to that functional's own volume. HSE06 began from r²SCAN's spin, at the one k-point (¼, ¼, ¼) and with a coarser grid for the orbitals, and its energies add r²SCAN's change from those to its own mesh and grid. There is no spin–orbit coupling, and no vibration or temperature. Neighbours are listed out to 2.89 Å, or to 1.22 times the nearest one's distance if that is more. The clean fault's and the perfect crystal's values are from smaller cells, with their own meshes and cutoffs. VASP's warning BRMIX is harmless where it comes from starting a charged cell with neutral atoms' densities.", "known_errors": "No segregation energy has been checked against a measurement. Wider or longer cells moved ten guests' energies by 0.003 eV (3%) on average, and at most by 0.019. A search with about three times the starts, and harder shakes, changed one of 32 cases drawn at random by over 0.01 eV: an interstitial H, by 0.08. None of those guests had a lone pair. Any checks and tests that are quoted were made in another program, our DFT code, on like cells. On 33 cases in semiconductors, the two programs' segregation energies differed on average by 0.005 eV (2%) in r²SCAN and 0.004 (2%) in HSE06, and at most by 0.04 of 1.5 eV.", "segregation_energy_on_the_site_nearest_the_fault's_middle_eV": {"r2SCAN": 0.054, "HSE06": 0.055, "PBEsol": 0.055}, "agreement": "The methods agree on the sign. They span 0.001, or 2% of their mean size.", "lowest_site_near_the_fault": {"height_ang": 3.56, "segregation_energy_eV": {"r2SCAN": 0.018, "HSE06": 0.018, "PBEsol": 0.02}}, "sites": [{"height_ang": 0.4, "segregation_energy_eV": {"r2SCAN": 0.054, "HSE06": 0.055, "PBEsol": 0.055}, "r2SCAN": {"without_the_guest": {"stacking": "hexagonal", "neighbours_ang": "3 P at 2.371, 1 P at 2.377"}, "neighbours_ang": "3 P at 2.353, 1 P at 2.358", "move_off_the_site_ang": 0.01, "bader_charge_e": 0.7, "gap_on_a_mesh_that_misses_the_band_edges_eV": 1.94}}, {"height_ang": -2.77, "segregation_energy_eV": {"r2SCAN": 0.071, "HSE06": 0.074, "PBEsol": 0.071}, "r2SCAN": {"without_the_guest": {"stacking": "hexagonal", "neighbours_ang": "3 P at 2.371, 1 P at 2.377"}, "neighbours_ang": "4 P at 2.358", "move_off_the_site_ang": 0.0, "bader_charge_e": 0.7, "gap_on_a_mesh_that_misses_the_band_edges_eV": 2.05}}, {"height_ang": 3.56, "segregation_energy_eV": {"r2SCAN": 0.018, "HSE06": 0.018, "PBEsol": 0.02}, "r2SCAN": {"without_the_guest": {"stacking": "cubic", "neighbours_ang": "4 P at 2.369"}, "neighbours_ang": "4 P at 2.352", "move_off_the_site_ang": 0.01, "bader_charge_e": 0.7, "gap_on_a_mesh_that_misses_the_band_edges_eV": 2.03}}, {"height_ang": -5.94, "segregation_energy_eV": {"r2SCAN": 0.071}, "r2SCAN": {"without_the_guest": {"stacking": "cubic", "neighbours_ang": "4 P at 2.369"}, "neighbours_ang": "4 P at 2.354", "move_off_the_site_ang": 0.01, "bader_charge_e": 0.7, "gap_on_a_mesh_that_misses_the_band_edges_eV": 2.04}}, {"height_ang": 9.88, "segregation_energy_eV": {"r2SCAN": 0.0}, "r2SCAN": {"without_the_guest": {"stacking": "cubic", "neighbours_ang": "4 P at 2.369"}, "neighbours_ang": "4 P at 2.354", "move_off_the_site_ang": 0.0, "bader_charge_e": 0.7, "gap_on_a_mesh_that_misses_the_band_edges_eV": 2.03}}, {"height_ang": -12.26, "role": "the reference", "stands_at_eV": 0.069, "r2SCAN": {"without_the_guest": {"stacking": "cubic", "neighbours_ang": "4 P at 2.369"}, "neighbours_ang": "4 P at 2.355", "move_off_the_site_ang": 0.0, "bader_charge_e": 0.7, "gap_on_a_mesh_that_misses_the_band_edges_eV": 2.01}}], "clean_fault_r2SCAN": {"energy_mJ_per_m2": 22.9, "expansion_along_the_normal_ang": 0.022, "volume_for_each_site_ang3": 20.5}, "perfect_crystal_r2SCAN": {"space_group": "F-43m (216)", "unstrained_cell_to_which_the_indices_refer": {"a_ang": 5.472, "b_ang": 5.472, "c_ang": 5.472, "alpha": 90.0, "beta": 90.0, "gamma": 90.0}, "bulk_modulus_at_fixed_shape_and_sites_GPa": 91, "unstrained_gap_on_its_own_denser_mesh_eV": 1.92}, "structures_r2SCAN": {"about": "The atoms are those nearest the guest, in Å from it, with z along the fault's normal.", "cell_ang": [[11.608, -6.702, 0.0], [0.0, 13.404, 0.0], [0.0, 0.0, 25.297]], "at_a_height_of_0.4_ang": ["Ge 0.000 0.000 0.000", "P -1.919 -1.108 -0.793", "P 0.000 2.216 -0.792", "P 1.919 -1.108 -0.793", "P 0.001 0.000 2.358", "Al 1.963 3.349 0.013", "Al 3.882 0.025 0.013", "Al -1.919 -3.375 0.013", "Al -3.882 0.025 0.013", "Al 1.920 -3.375 0.013", "Al -1.963 3.350 0.013", "Al -1.961 -1.132 3.157", "Al 0.001 2.265 3.157", "Al 1.962 -1.133 3.157", "Al -1.928 -1.112 -3.205", "Al 0.001 2.228 -3.205", "Al 1.929 -1.112 -3.205", "P 0.001 0.001 -3.982"], "at_the_reference": ["Ge 0.000 0.000 0.000", "P 0.000 0.000 2.353", "P 1.922 1.110 -0.787", "P -0.001 -2.219 -0.787", "P -1.922 1.110 -0.787", "Al 1.920 3.375 0.015", "Al 3.883 -0.024 0.015", "Al -1.963 -3.351 0.015", "Al 1.962 -3.351 0.015", "Al -1.921 3.375 0.015", "Al -3.883 -0.024 0.015", "Al -1.961 -1.132 3.157", "Al 1.961 -1.132 3.156", "Al 0.000 2.265 3.156", "Al 1.920 1.110 -3.192", "Al -0.001 -2.218 -3.192", "Al -1.922 1.109 -3.192"]}, "run_times": ["r²SCAN relaxation of the perfect crystal, in VASP (2 atoms): 87 s on 16 vCPUs (Intel Xeon).", "r²SCAN relaxation of a fault, with single points of it and of the perfect crystal, in VASP, 2 runs (16 to 28 atoms): 332 to 987 s each on 32 vCPUs (AMD EPYC, Intel Xeon).", "a search of a guest's sites and forms on the learned potential PET-MAD (192 atoms): 103 s on 16 vCPUs (AMD EPYC).", "r²SCAN runs of the wide cell without a guest, in VASP, 2 runs (192 atoms): 1,240 to 2,170 s each on 32 vCPUs (AMD EPYC).", "r²SCAN relaxation and single point of a guest at one site, in VASP, 6 runs (192 atoms): 1,519 to 2,688 s each on 32 vCPUs (AMD EPYC, Intel Xeon).", "HSE06 single points on r²SCAN's structures, in VASP, 4 runs (192 atoms): 1,848 to 2,509 s each on 32 vCPUs (AMD EPYC).", "PBEsol search for the perfect crystal's volume, in VASP (2 atoms): 7 s on 16 vCPUs (Intel Xeon).", "PBEsol single points on r²SCAN's structures, in VASP, 4 runs (192 atoms): 210 to 948 s each on 32 vCPUs (AMD EPYC)."]}